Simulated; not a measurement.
{"series": "Selective deposition: each precursor on a layer of Si(nPr)Cl₃ [trichloro(propyl)silane] on bare Mo(110)", "what_changes": "the precursor", "about": "These values are gathered from the members' own records, and the series may have further members that aren't given here. A pair of members is compared in the methods that have both. The methods disagree on it if two put it in opposite orders, each by more than any stated margin, and it's otherwise too close to tell if one is within that margin. Signs are counted likewise. A percentage is null where the mean size is within the margin. Agreement between methods doesn't show that they're right.", "quantities": [{"quantity": "the whole precursor's adsorption energy on the full layer, in eV", "methods_and_checks": ["Plane-wave PAW DFT on slabs in the DFT code. Learned potentials proposed the structures, r²SCAN+rVV10 converged them, and any other method is a single point on those. Energies have no zero-point terms. Each member has the fastest of its searched reactions, by transition-state theory at 250 °C and 10 Pa, so the sort can change along the series. A product can fall back until its by-product leaves, or until a further step uses it up, which is assumed to take a second. An H atom that splits off an arriving molecule on a metal is assumed not to return. The layer is one packing in a small periodic cell, on an ideal slab, and a missing molecule repeats in every cell. A real layer has a range of gaps, and boundaries and dirt, and can spread aside to make room. A co-reactant can also change it, as by hydrolysing a silane's remaining ligands. So these numbers don't say whether a real film grows. No barrier in a layer has been checked against a measurement. Forty cases on layers were searched again, from another seed and with twice the effort. In r²SCAN+rVV10, 76 bound states moved by 0.06 eV on average (5% of the binding), and three were lower by 0.2 to 0.9 eV. 126 reactions' tops moved by 0.15 eV (13% of their mean distance from the gas's level): 12 were lower by 0.2 to 1.3 eV, and 14 higher by 0.2 to 1.0. So the fastest rate at 250 °C moved over a hundredfold on 17 of 75 faces. Both searches share their potentials and their rules for sites, and can miss the same path. These are calculated steps on ideal slabs, and no forecast of whether or where a film grows, even where the methods agree. A rule that we built on such steps called 22 of 50 published cases of selective deposition rightly (44%), where always saying “no selectivity” gets 25."], "members": [{"member": "Mo(CO)₆ [hexacarbonylmolybdenum]", "r²SCAN+rVV10": -0.6, "rev-vdW-DF2": -0.47, "optB88-vdW": -0.72}, {"member": "MoO₂Cl₂ [dichlorodioxomolybdenum]", "note": "It binds more strongly beyond a barrier to its entry.", "r²SCAN+rVV10": -0.61, "rev-vdW-DF2": -0.52, "optB88-vdW": -0.71}]}, {"quantity": "the whole precursor's adsorption energy on the layer with one molecule missing, in eV", "methods_and_checks": ["Plane-wave PAW DFT on slabs in the DFT code. Learned potentials proposed the structures, r²SCAN+rVV10 converged them, and any other method is a single point on those. Energies have no zero-point terms. Each member has the fastest of its searched reactions, by transition-state theory at 250 °C and 10 Pa, so the sort can change along the series. A product can fall back until its by-product leaves, or until a further step uses it up, which is assumed to take a second. An H atom that splits off an arriving molecule on a metal is assumed not to return. The layer is one packing in a small periodic cell, on an ideal slab, and a missing molecule repeats in every cell. A real layer has a range of gaps, and boundaries and dirt, and can spread aside to make room. A co-reactant can also change it, as by hydrolysing a silane's remaining ligands. So these numbers don't say whether a real film grows. No barrier in a layer has been checked against a measurement. Forty cases on layers were searched again, from another seed and with twice the effort. In r²SCAN+rVV10, 76 bound states moved by 0.06 eV on average (5% of the binding), and three were lower by 0.2 to 0.9 eV. 126 reactions' tops moved by 0.15 eV (13% of their mean distance from the gas's level): 12 were lower by 0.2 to 1.3 eV, and 14 higher by 0.2 to 1.0. So the fastest rate at 250 °C moved over a hundredfold on 17 of 75 faces. Both searches share their potentials and their rules for sites, and can miss the same path. These are calculated steps on ideal slabs, and no forecast of whether or where a film grows, even where the methods agree. A rule that we built on such steps called 22 of 50 published cases of selective deposition rightly (44%), where always saying “no selectivity” gets 25."], "members": [{"member": "Mo(CO)₆ [hexacarbonylmolybdenum]", "r²SCAN+rVV10": -0.8, "rev-vdW-DF2": -0.65, "optB88-vdW": -0.88}, {"member": "MoO₂Cl₂ [dichlorodioxomolybdenum]", "r²SCAN+rVV10": -4.25, "rev-vdW-DF2": -3.71, "optB88-vdW": -3.63}]}, {"quantity": "the energy of the fastest reaction's top on the layer with one molecule missing, from the reactants, in eV", "methods_and_checks": ["Plane-wave PAW DFT on slabs in the DFT code. Learned potentials proposed the structures, r²SCAN+rVV10 converged them, and any other method is a single point on those. Energies have no zero-point terms. Each member has the fastest of its searched reactions, by transition-state theory at 250 °C and 10 Pa, so the sort can change along the series. A product can fall back until its by-product leaves, or until a further step uses it up, which is assumed to take a second. An H atom that splits off an arriving molecule on a metal is assumed not to return. The layer is one packing in a small periodic cell, on an ideal slab, and a missing molecule repeats in every cell. A real layer has a range of gaps, and boundaries and dirt, and can spread aside to make room. A co-reactant can also change it, as by hydrolysing a silane's remaining ligands. So these numbers don't say whether a real film grows. No barrier in a layer has been checked against a measurement. Forty cases on layers were searched again, from another seed and with twice the effort. In r²SCAN+rVV10, 76 bound states moved by 0.06 eV on average (5% of the binding), and three were lower by 0.2 to 0.9 eV. 126 reactions' tops moved by 0.15 eV (13% of their mean distance from the gas's level): 12 were lower by 0.2 to 1.3 eV, and 14 higher by 0.2 to 1.0. So the fastest rate at 250 °C moved over a hundredfold on 17 of 75 faces. Both searches share their potentials and their rules for sites, and can miss the same path. These are calculated steps on ideal slabs, and no forecast of whether or where a film grows, even where the methods agree. A rule that we built on such steps called 22 of 50 published cases of selective deposition rightly (44%), where always saying “no selectivity” gets 25."], "members": [{"member": "Mo(CO)₆ [hexacarbonylmolybdenum]", "note": "Mo(CO)₆ → Mo(CO)₅* + CO*, where the product has changes beyond this equation (1 more CO parted from the Mo). Its top is a constrained structure, and no saddle. Somewhere on its path inhibitors have moved across the face, with no barrier calculated for that. Somewhere on its path other bonds changed too, or an inhibitor was pushed up.", "rev-vdW-DF2": -0.31, "optB88-vdW": -0.52}, {"member": "MoO₂Cl₂ [dichlorodioxomolybdenum]", "note": "MoO₂Cl₂ → MoO₂Cl* + Cl*. Somewhere on its path inhibitors have moved across the face, with no barrier calculated for that.", "r²SCAN+rVV10": -4.06, "rev-vdW-DF2": -3.62, "optB88-vdW": -3.61}]}, {"quantity": "the energy of the fastest reaction's top on the full layer, from the reactants, in eV", "methods_and_checks": ["Plane-wave PAW DFT on slabs in the DFT code. Learned potentials proposed the structures, r²SCAN+rVV10 converged them, and any other method is a single point on those. Energies have no zero-point terms. Each member has the fastest of its searched reactions, by transition-state theory at 250 °C and 10 Pa, so the sort can change along the series. A product can fall back until its by-product leaves, or until a further step uses it up, which is assumed to take a second. An H atom that splits off an arriving molecule on a metal is assumed not to return. The layer is one packing in a small periodic cell, on an ideal slab, and a missing molecule repeats in every cell. A real layer has a range of gaps, and boundaries and dirt, and can spread aside to make room. A co-reactant can also change it, as by hydrolysing a silane's remaining ligands. So these numbers don't say whether a real film grows. No barrier in a layer has been checked against a measurement. Forty cases on layers were searched again, from another seed and with twice the effort. In r²SCAN+rVV10, 76 bound states moved by 0.06 eV on average (5% of the binding), and three were lower by 0.2 to 0.9 eV. 126 reactions' tops moved by 0.15 eV (13% of their mean distance from the gas's level): 12 were lower by 0.2 to 1.3 eV, and 14 higher by 0.2 to 1.0. So the fastest rate at 250 °C moved over a hundredfold on 17 of 75 faces. Both searches share their potentials and their rules for sites, and can miss the same path. These are calculated steps on ideal slabs, and no forecast of whether or where a film grows, even where the methods agree. A rule that we built on such steps called 22 of 50 published cases of selective deposition rightly (44%), where always saying “no selectivity” gets 25."], "members": [{"member": "MoO₂Cl₂ [dichlorodioxomolybdenum]", "note": "MoO₂Cl₂ → MoOCl₂* + O*. Somewhere on its path inhibitors have moved across the face, with no barrier calculated for that.", "r²SCAN+rVV10": -1.46, "rev-vdW-DF2": -1.16, "optB88-vdW": -1.23}]}]}